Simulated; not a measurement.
{"formula": "Au3In2Sb2", "space_group": "C2/m", "property": "plasma frequency and Fermi velocity", "method": {"name": "r²SCAN", "program": "The DFT code and BoltzTraP2 26.3.1", "known_error": "In our tests on 28 metals, its plasma frequencies missed the measured ones by 13% in the median and were mostly too high, most of all in the magnets Fe and FeSn, at 1.7 and 2.6 times the measured."}, "notes": ["BoltzTraP2 interpolated the bands from 900 irreducible k-points. The sums over the Fermi surface are at 300 K, without spin–orbit coupling. The plasma frequency is Drude's, unscreened. All electrons are taken to have one mean free path λ, which isn't calculated. Correlations that make electrons heavier are left out."], "structure": {"cell": {"a": 13.009, "b": 4.443, "c": 6.915, "beta": 122.56}, "sites": [["Au", "2a", 0, 0, 0], ["Au", "4i", 0.2703, 0, 0.2882], ["In", "4i", 0.3648, 0, 0.0117], ["Sb", "4i", 0.1046, 0, 0.4686]], "relaxed_in": "r²SCAN", "starting_structure": "a guess, made by putting other elements into another crystal's structure, and relaxing or resizing it with learned potentials"}, "values": {"plasma_frequency_eV": 5.52, "rms_fermi_velocity_1e5_m_per_s": 8.66, "resistivity_times_mean_free_path_1e-16_ohm_m2": 14.9, "lowest_plasma_frequency_eV": 4.69, "highest_plasma_frequency_eV": 6.21, "resistivity_times_mean_free_path_along_best_axis_1e-16_ohm_m2": 12.5, "resistivity_times_mean_free_path_along_worst_axis_1e-16_ohm_m2": 19.8}, "ground_state": {"method": "r²SCAN", "program": "dft", "energy_above_hull_meV_per_atom": 10, "magnetic_order": "none"}, "notes_on_the_results": {"notes": ["The plasma frequency is 6.21 eV along b, 5.55 at 18° from c and 4.69 at 18° from the normal to the bc plane, with a root mean square of 5.52. On their own k-mesh, these sums have 0.37 states per eV and atom at the Fermi level.", "The resistivity times λ is 12.5 × 10⁻¹⁶ Ω m² along b, 14.1 at 18° from c and 19.8 at 18° from the normal to the bc plane, with a harmonic mean of 14.9."]}, "run_times": {"this_property": ["r²SCAN single point with band energies, 5 runs (7 atoms, 270 k-points): from 10 s (bands at 144 k-points) to 24 s (bands at 900 k-points) on 16 vCPUs (AMD EPYC), summing to 80 s.", "BoltzTraP2, band interpolation and Boltzmann transport, 3 runs (7 atoms, 5 bands): from 9 s (144 irreducible k-points) to 11 s (900 irreducible k-points) on 4 vCPUs (AMD EPYC), summing to 30 s.", "Together these used 23 vCPU-minutes."]}}